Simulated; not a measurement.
{"material": "P2₁/m ZrS₃(001) on Pnnm FeAs₂(010)", "family": "junctions of semiconductors and insulators", "design": {"substrate": "FeAs2", "film": "ZrS3", "fit": 1}, "method": "One abrupt interface between two stoichiometric slabs in vacuum, at 0 K, with the film strained to the substrate. Indices are on the axes of each space group's standard setting. Each crystal was relaxed beforehand in r²SCAN+rVV10 in VASP. The learned potential PET-MAD ranked its faces and endings, and with D3 chose the arrangement, and but for magnetic metals and some other magnets set the film's thinning and inner displacements and each slab's far face, which DFT holds as they are. r²SCAN+rVV10 in our DFT code (PAW, 480 eV, dipole correction) relaxed up to 6 Å on each side of the interface, and the same atoms of each slab alone, for up to three pairs of endings. The values are those of the pair with the highest work of separation less the cost of its two cuts, which is the potential's less what the bare slabs gain in DFT. Band edges are those of the unstrained bulk crystals in HSE06, plus any spin–orbit shift from r²SCAN in VASP, lined up by the atoms' potentials in each slab's middle, and followed to the interface along any field there.", "check_against_measurements": {"summary": "The valence offsets were compared with published measurements on 103 pairs, whatever face was measured, and the conduction offsets on 40, many of them derived from measured gaps. They were 0.91 and 0.93 eV off (root mean square). Half of the valence offsets were within 0.38 eV, but 19 missed by over 1 eV, and the worst by 3.9 eV. Sorted afterwards, those with a face that is said to be made neutral by a partly filled plane, or with a warning of a field, did no better than predicting no change, and those with a gap of over 6 eV were about 1.2 eV off. The work and the dipole are unchecked. About a fifth of the library was added after this comparison: most of its magnets, ordered alloys and semimetals, every crystal of over 24 atoms, and those with Pr, Nd or a noble gas.", "properties": {"valence offset": {"bar": "missed, with a mean error in a change of 0.92 eV, against a bar of 0.35 and 1.76 for predicting no change", "least_change_taken_as_resolved": "0.95 eV"}, "conduction offset": {"bar": "missed, with a mean error in a change of 0.70 eV, against a bar of 0.35 and 1.42 for predicting no change", "least_change_taken_as_resolved": "0.95 eV"}}}, "warnings": ["FeAs₂ is taken to have no magnetic order, and so has no spin here, whether or not r²SCAN would give it a moment.", "Nothing tests how far the two crystals would react in time, or whether this interface could be grown. Other faces, endings or oxygen contents can give very different values."], "substrate": {"formula": "FeAs2", "space_group": "Pnnm", "lattice_lengths_A": [5.241, 5.952, 2.864], "face": "(010)", "cells_in_the_ending": 1, "outer_planes_before_relaxing": "As, Fe at 0.8 Å, As at 1.6 Å, As at 3.0 Å", "on_the_relaxed_bare_face": "each element's outermost atom lies at a depth of 0.0 Å for As and 1.0 Å for Fe", "hse06_gap_eV": 1.32, "r2scan_rvv10_gap_without_spin_orbit_coupling_eV": 0.52, "spin_orbit_coupling_included": true, "bare_ionisation_energy_eV": 5.92, "bare_electron_affinity_eV": 4.59}, "film": {"formula": "ZrS3", "space_group": "P2_1/m", "lattice_lengths_A": [5.143, 3.637, 9.022], "face": "(001)", "cells_in_the_ending": 1, "outer_planes_before_relaxing": "S₂, Zr at 1.6 Å, S at 2.5 Å", "on_the_relaxed_bare_face": "each element's outermost atom lies at a depth of 0.0 Å for S and 1.6 Å for Zr", "note": "The lattice lengths are the unstrained crystal's, and the bare levels the strained film's.", "hse06_gap_eV": 1.97, "r2scan_rvv10_gap_without_spin_orbit_coupling_eV": 1.43, "spin_orbit_coupling_included": true, "bare_ionisation_energy_eV": 6.58, "bare_electron_affinity_eV": 4.62}, "fit": "4 cells of ZrS₃(001) on 5 of FeAs₂(010), with [100] along [100], in 75.0 Å² and 216 atoms; the film is strained by +1.9% and −1.6% in the plane and +0.4% along its normal", "values": {"valence_offset_eV": -0.84, "conduction_offset_eV": -0.2, "work_of_separation_J_per_m2": 0.29, "shortest_distance_across_A": 3.28, "interface_dipole_eV": -0.18, "alignment": "staggered (type II), with the lower conduction edge in ZrS₃ and the higher valence edge in FeAs₂"}, "standard_errors": {}, "definitions": {"valence_offset_eV": "The film's valence edge less the substrate's.", "conduction_offset_eV": "The film's conduction edge less the substrate's.", "work_of_separation_J_per_m2": "The energy to part the interface into two relaxed slabs, with the film still strained.", "shortest_distance_across_A": "The shortest distance between an atom of the substrate and one of the film.", "interface_dipole_eV": "How far joining raises the film's levels against the substrate's, from where a common vacuum level puts them."}, "search": ["the learned potential PET-MAD, with D3's dispersion, relaxed 32 placings, and has a work of separation of 0.35 J/m² for this one", "FeAs₂ ends, before relaxing and in one cell of its face, in As, Fe at 0.8 Å, As at 1.6 Å, As at 3.0 Å", "ZrS₃ ends, before relaxing and in one cell of its face, in S₂, Zr at 1.6 Å, S at 2.5 Å"], "other_endings": [], "bonding": "shortest distance across 3.28 Å (S–As, the film's atom first); contacts within 1.17 times their covalent radii and 0.7 Å of both atoms' shortest: none", "structure": {"cell_A": [[0.0, 5.241, 0.0], [-14.318, 0.0, 0.0], [0.0, 0.0, 61.44]], "symbols": "As Fe As As Fe As As Fe As As Fe As As Fe As As Fe As As Fe As As Fe As As Fe As As Fe As As Fe As As Fe As As Fe As As Fe As As Fe As As Fe As As Fe As As Fe As As Fe As As Fe As As Fe As As Fe As As Fe As As Fe As As Fe As As Fe As As Fe As As Fe As As Fe As As Fe As As Fe As As Fe As As Fe As As Fe As As Fe As As Fe As As Fe As As Fe As As Fe As As Fe As S S Zr S S Zr S S S S Zr S S Zr S S S S Zr S S Zr S S S S Zr S S Zr S S S S Zr S S Zr S S S S Zr S S Zr S S S S Zr S S Zr S S S S Zr S S Zr S S S S Zr S S Zr S S S S Zr S S Zr S S S S Zr S S Zr S S S S Zr S S Zr S S", "substrate_atoms": 120, "positions_from_the_learned_potential_A": [[-11.45, 4.29, 6.56], [-10.02, 2.69, 7.52], [-11.45, 0.96, 8.2], [-10.02, 3.56, 9.59], [-11.45, 0.0, 10.38], [-10.02, 1.67, 11.19], [-11.45, 4.31, 12.51], [-10.02, 2.62, 13.33], [-11.45, 0.94, 14.15], [-10.02, 3.56, 15.49], [-11.45, 0.0, 16.31], [-10.02, 1.69, 17.12], [-11.45, 4.31, 18.46], [-10.02, 2.62, 19.28], [-11.45, 0.94, 20.1], [-10.02, 3.56, 21.44], [-11.45, 0.0, 22.26], [-10.02, 1.69, 23.08], [-11.45, 4.3, 24.43], [-10.02, 2.62, 25.27], [-11.46, 0.92, 26.08], [-10.03, 3.59, 27.43], [-11.53, 0.04, 28.28], [-10.03, 1.68, 28.96], [-8.59, 4.29, 6.56], [-7.16, 2.69, 7.52], [-8.59, 0.96, 8.2], [-7.16, 3.56, 9.59], [-8.59, 0.0, 10.38], [-7.16, 1.67, 11.19], [-8.59, 4.31, 12.51], [-7.16, 2.62, 13.33], [-8.59, 0.94, 14.15], [-7.16, 3.56, 15.49], [-8.59, 0.0, 16.31], [-7.16, 1.69, 17.12], [-8.59, 4.31, 18.46], [-7.16, 2.62, 19.28], [-8.59, 0.94, 20.1], [-7.16, 3.56, 21.44], [-8.59, 0.0, 22.26], [-7.16, 1.69, 23.08], [-8.6, 4.3, 24.43], [-7.16, 2.62, 25.24], [-8.59, 0.92, 26.08], [-7.13, 3.61, 27.38], [-8.52, 0.04, 28.29], [-7.06, 1.7, 28.89], [-5.72, 4.29, 6.56], [-4.3, 2.69, 7.52], [-5.72, 0.96, 8.2], [-4.29, 3.56, 9.59], [-5.72, 0.0, 10.38], [-4.29, 1.67, 11.19], [-5.73, 4.31, 12.51], [-4.3, 2.62, 13.33], [-5.73, 0.94, 14.15], [-4.3, 3.56, 15.49], [-5.73, 0.0, 16.31], [-4.3, 1.69, 17.12], [-5.73, 4.31, 18.46], [-4.3, 2.62, 19.28], [-5.73, 0.94, 20.1], [-4.3, 3.56, 21.44], [-5.73, 0.0, 22.26], [-4.3, 1.69, 23.08], [-5.75, 4.29, 24.39], [-4.31, 2.62, 25.18], [-5.74, 0.93, 26.01], [-4.28, 3.65, 27.23], [-5.61, 0.05, 28.18], [-4.2, 1.75, 28.71], [-2.86, 4.29, 6.56], [-1.43, 2.69, 7.52], [-2.86, 0.96, 8.2], [-1.43, 3.56, 9.59], [-2.86, 0.0, 10.38], [-1.43, 1.67, 11.19], [-2.86, 4.31, 12.51], [-1.43, 2.62, 13.33], [-2.86, 0.94, 14.15], [-1.43, 3.56, 15.49], [-2.86, 0.0, 16.31], [-1.43, 1.69, 17.12], [-2.86, 4.31, 18.46], [-1.43, 2.62, 19.28], [-2.86, 0.94, 20.1], [-1.43, 3.56, 21.44], [-2.86, 0.0, 22.26], [-1.43, 1.69, 23.08], [-2.87, 4.27, 24.34], [-1.43, 2.62, 25.18], [-2.86, 0.93, 25.91], [-1.45, 3.65, 27.23], [-2.86, 0.06, 27.99], [-1.53, 1.75, 28.71], [-14.31, 4.29, 6.56], [-12.89, 2.69, 7.52], [-14.31, 0.96, 8.2], [-12.88, 3.56, 9.59], [-14.32, 0.0, 10.38], [-12.88, 1.67, 11.19], [0.0, 4.31, 12.51], [-12.89, 2.62, 13.33], [0.0, 0.94, 14.15], [-12.89, 3.56, 15.49], [0.0, 0.0, 16.31], [-12.89, 1.69, 17.12], [0.0, 4.31, 18.46], [-12.89, 2.62, 19.28], [0.0, 0.94, 20.1], [-12.89, 3.56, 21.44], [0.0, 0.0, 22.26], [-12.89, 1.69, 23.08], [-14.3, 4.29, 24.39], [-12.89, 2.62, 25.24], [-14.31, 0.93, 26.01], [-12.92, 3.61, 27.38], [-0.11, 0.05, 28.17], [-12.99, 1.7, 28.89], [-6.44, 3.18, 54.88], [-6.45, 0.01, 54.88], [-8.24, 4.21, 53.29], [-8.23, 1.59, 52.41], [-6.44, 4.21, 51.42], [-6.44, 1.59, 50.54], [-8.23, 0.55, 48.96], [-8.23, 2.62, 48.94], [-6.44, 4.37, 45.9], [-6.44, 1.2, 45.88], [-8.23, 0.16, 44.3], [-8.23, 2.78, 43.43], [-6.44, 0.16, 42.42], [-6.44, 2.78, 41.55], [-8.23, 1.74, 39.98], [-8.23, 3.8, 39.96], [-6.44, 0.32, 36.91], [-6.44, 2.39, 36.89], [-8.23, 1.34, 35.32], [-8.23, 3.99, 34.47], [-6.45, 1.34, 33.41], [-6.48, 4.0, 32.6], [-8.25, 2.76, 31.23], [-8.34, 4.73, 30.65], [-10.02, 3.18, 54.88], [-10.03, 0.01, 54.88], [-11.81, 4.21, 53.29], [-11.81, 1.59, 52.41], [-10.02, 4.21, 51.42], [-10.02, 1.59, 50.54], [-11.81, 0.55, 48.96], [-11.81, 2.62, 48.94], [-10.02, 4.37, 45.9], [-10.02, 1.2, 45.88], [-11.81, 0.16, 44.3], [-11.81, 2.78, 43.43], [-10.02, 0.16, 42.42], [-10.02, 2.78, 41.55], [-11.81, 1.74, 39.98], [-11.81, 3.8, 39.96], [-10.02, 0.32, 36.91], [-10.02, 2.39, 36.89], [-11.81, 1.34, 35.32], [-11.81, 3.99, 34.47], [-10.02, 1.34, 33.42], [-10.02, 4.01, 32.62], [-11.79, 2.76, 31.24], [-11.72, 4.73, 30.65], [-13.6, 3.18, 54.88], [-13.61, 0.01, 54.88], [-1.08, 4.21, 53.29], [-1.08, 1.59, 52.41], [-13.6, 4.21, 51.42], [-13.6, 1.59, 50.54], [-1.08, 0.55, 48.96], [-1.07, 2.62, 48.94], [-13.6, 4.37, 45.9], [-13.6, 1.2, 45.88], [-1.08, 0.16, 44.3], [-1.08, 2.78, 43.43], [-13.6, 0.16, 42.42], [-13.6, 2.78, 41.55], [-1.08, 1.74, 39.98], [-1.07, 3.8, 39.96], [-13.6, 0.32, 36.91], [-13.6, 2.39, 36.89], [-1.08, 1.34, 35.32], [-1.1, 3.98, 34.41], [-13.6, 1.34, 33.42], [-13.57, 4.0, 32.6], [-1.06, 2.78, 31.19], [-0.87, 4.75, 30.61], [-2.86, 3.18, 54.88], [-2.87, 0.01, 54.88], [-4.66, 4.21, 53.29], [-4.65, 1.59, 52.41], [-2.86, 4.21, 51.42], [-2.86, 1.59, 50.54], [-4.65, 0.55, 48.96], [-4.65, 2.62, 48.94], [-2.86, 4.37, 45.9], [-2.87, 1.2, 45.88], [-4.65, 0.16, 44.3], [-4.65, 2.78, 43.43], [-2.86, 0.16, 42.42], [-2.86, 2.78, 41.55], [-4.65, 1.74, 39.98], [-4.65, 3.8, 39.96], [-2.86, 0.32, 36.91], [-2.87, 2.39, 36.89], [-4.65, 1.34, 35.32], [-4.63, 3.98, 34.41], [-2.87, 1.35, 33.38], [-2.86, 4.04, 32.54], [-4.66, 2.78, 31.18], [-4.89, 4.75, 30.59]], "relaxed_positions_A": [[-11.45, 4.29, 6.56], [-10.02, 2.69, 7.52], [-11.45, 0.96, 8.2], [-10.02, 3.56, 9.59], [-11.45, 0.0, 10.38], [-10.02, 1.67, 11.19], [-11.45, 4.31, 12.51], [-10.02, 2.62, 13.33], [-11.45, 0.94, 14.15], [-10.02, 3.56, 15.49], [-11.45, 0.0, 16.31], [-10.02, 1.69, 17.12], [-11.45, 4.31, 18.46], [-10.02, 2.62, 19.28], [-11.45, 0.94, 20.1], [-10.02, 3.56, 21.44], [-11.45, 0.0, 22.26], [-10.02, 1.69, 23.08], [-11.45, 4.3, 24.42], [-10.02, 2.62, 25.24], [-11.45, 0.94, 26.04], [-10.02, 3.54, 27.44], [-11.46, 0.06, 28.11], [-10.02, 1.66, 29.11], [-8.59, 4.29, 6.56], [-7.16, 2.69, 7.52], [-8.59, 0.96, 8.2], [-7.16, 3.56, 9.59], [-8.59, 0.0, 10.38], [-7.16, 1.67, 11.19], [-8.59, 4.31, 12.51], [-7.16, 2.62, 13.33], [-8.59, 0.94, 14.15], [-7.16, 3.56, 15.49], [-8.59, 0.0, 16.31], [-7.16, 1.69, 17.12], [-8.59, 4.31, 18.46], [-7.16, 2.62, 19.28], [-8.59, 0.94, 20.1], [-7.16, 3.56, 21.44], [-8.59, 0.0, 22.26], [-7.16, 1.69, 23.08], [-8.59, 4.3, 24.42], [-7.16, 2.62, 25.23], [-8.59, 0.94, 26.04], [-7.16, 3.54, 27.43], [-8.58, 0.06, 28.11], [-7.13, 1.66, 29.08], [-5.72, 4.29, 6.56], [-4.3, 2.69, 7.52], [-5.72, 0.96, 8.2], [-4.29, 3.56, 9.59], [-5.72, 0.0, 10.38], [-4.29, 1.67, 11.19], [-5.73, 4.31, 12.51], [-4.3, 2.62, 13.33], [-5.73, 0.94, 14.15], [-4.3, 3.56, 15.49], [-5.73, 0.0, 16.31], [-4.3, 1.69, 17.12], [-5.73, 4.31, 18.46], [-4.3, 2.62, 19.28], [-5.73, 0.94, 20.1], [-4.3, 3.56, 21.44], [-5.73, 0.0, 22.26], [-4.3, 1.69, 23.08], [-5.73, 4.29, 24.41], [-4.3, 2.62, 25.22], [-5.73, 0.94, 26.02], [-4.29, 3.54, 27.4], [-5.72, 0.05, 28.07], [-4.28, 1.66, 29.03], [-2.86, 4.29, 6.56], [-1.43, 2.69, 7.52], [-2.86, 0.96, 8.2], [-1.43, 3.56, 9.59], [-2.86, 0.0, 10.38], [-1.43, 1.67, 11.19], [-2.86, 4.31, 12.51], [-1.43, 2.62, 13.33], [-2.86, 0.94, 14.15], [-1.43, 3.56, 15.49], [-2.86, 0.0, 16.31], [-1.43, 1.69, 17.12], [-2.86, 4.31, 18.46], [-1.43, 2.62, 19.28], [-2.86, 0.94, 20.1], [-1.43, 3.56, 21.44], [-2.86, 0.0, 22.26], [-1.43, 1.69, 23.08], [-2.86, 4.29, 24.4], [-1.43, 2.62, 25.22], [-2.86, 0.94, 26.0], [-1.43, 3.54, 27.39], [-2.86, 0.05, 28.05], [-1.45, 1.66, 29.03], [-14.31, 4.29, 6.56], [-12.89, 2.69, 7.52], [-14.31, 0.96, 8.2], [-12.88, 3.56, 9.59], [-14.32, 0.0, 10.38], [-12.88, 1.67, 11.19], [0.0, 4.31, 12.51], [-12.89, 2.62, 13.33], [0.0, 0.94, 14.15], [-12.89, 3.56, 15.49], [0.0, 0.0, 16.31], [-12.89, 1.69, 17.12], [0.0, 4.31, 18.46], [-12.89, 2.62, 19.28], [0.0, 0.94, 20.1], [-12.89, 3.56, 21.44], [0.0, 0.0, 22.26], [-12.89, 1.69, 23.08], [-14.31, 4.29, 24.41], [-12.88, 2.62, 25.23], [-14.32, 0.94, 26.02], [-12.89, 3.54, 27.43], [-0.01, 0.05, 28.07], [-12.92, 1.66, 29.08], [-6.44, 3.11, 55.84], [-6.45, -0.06, 55.83], [-8.24, 4.14, 54.24], [-8.24, 1.52, 53.36], [-6.45, 4.14, 52.37], [-6.45, 1.52, 51.49], [-8.24, 0.48, 49.92], [-8.24, 2.54, 49.89], [-6.45, 4.3, 46.85], [-6.45, 1.13, 46.83], [-8.24, 0.09, 45.25], [-8.24, 2.71, 44.39], [-6.45, 0.09, 43.38], [-6.45, 2.71, 42.51], [-8.24, 1.66, 40.93], [-8.24, 3.73, 40.91], [-6.45, 0.25, 37.87], [-6.45, 2.32, 37.85], [-8.24, 1.27, 36.27], [-8.24, 3.9, 35.41], [-6.45, 1.27, 34.39], [-6.45, 3.9, 33.53], [-8.25, 2.78, 32.07], [-8.24, 4.83, 31.82], [-10.02, 3.11, 55.84], [-10.03, -0.06, 55.83], [-11.82, 4.14, 54.24], [-11.82, 1.52, 53.36], [-10.03, 4.14, 52.37], [-10.03, 1.52, 51.49], [-11.82, 0.48, 49.92], [-11.82, 2.54, 49.89], [-10.03, 4.3, 46.85], [-10.03, 1.13, 46.83], [-11.82, 0.09, 45.25], [-11.82, 2.71, 44.39], [-10.03, 0.09, 43.38], [-10.03, 2.71, 42.51], [-11.82, 1.66, 40.93], [-11.82, 3.73, 40.91], [-10.03, 0.25, 37.87], [-10.03, 2.32, 37.85], [-11.82, 1.27, 36.27], [-11.82, 3.9, 35.41], [-10.03, 1.27, 34.39], [-10.03, 3.91, 33.53], [-11.8, 2.78, 32.07], [-11.81, 4.83, 31.81], [-13.6, 3.11, 55.84], [-13.61, -0.06, 55.83], [-1.08, 4.14, 54.24], [-1.08, 1.52, 53.36], [-13.61, 4.14, 52.37], [-13.61, 1.52, 51.49], [-1.08, 0.48, 49.92], [-1.08, 2.54, 49.89], [-13.6, 4.3, 46.85], [-13.61, 1.13, 46.83], [-1.08, 0.09, 45.25], [-1.08, 2.71, 44.39], [-13.6, 0.09, 43.38], [-13.61, 2.71, 42.51], [-1.08, 1.66, 40.93], [-1.08, 3.73, 40.91], [-13.6, 0.25, 37.87], [-13.61, 2.32, 37.85], [-1.08, 1.27, 36.27], [-1.08, 3.9, 35.41], [-13.6, 1.27, 34.39], [-13.6, 3.9, 33.53], [-1.06, 2.76, 32.09], [-1.08, 4.81, 31.81], [-2.87, 3.11, 55.84], [-2.87, -0.06, 55.83], [-4.66, 4.14, 54.24], [-4.66, 1.52, 53.36], [-2.87, 4.14, 52.37], [-2.87, 1.52, 51.49], [-4.66, 0.48, 49.92], [-4.66, 2.54, 49.89], [-2.87, 4.3, 46.85], [-2.87, 1.13, 46.83], [-4.66, 0.09, 45.25], [-4.66, 2.71, 44.39], [-2.87, 0.09, 43.38], [-2.87, 2.71, 42.51], [-4.66, 1.66, 40.93], [-4.66, 3.73, 40.91], [-2.87, 0.25, 37.87], [-2.87, 2.32, 37.85], [-4.66, 1.27, 36.27], [-4.66, 3.9, 35.41], [-2.87, 1.26, 34.39], [-2.87, 3.89, 33.53], [-4.67, 2.76, 32.09], [-4.66, 4.81, 31.81]], "largest_force_eV_per_A": 0.054}, "run_times": ["structure search with the learned potential PET-MAD and D3 (216 atoms): 283 s on 16 vCPUs (AMD EPYC).", "r²SCAN+rVV10 potentials and edges of a bulk crystal in our DFT code, 2 runs (6 to 8 atoms): 8 to 11 s each on 16 vCPUs (AMD EPYC).", "HSE06 band edges of a bulk crystal in our DFT code, 2 runs (6 to 8 atoms): 8 to 9 s each on 16 vCPUs (AMD EPYC).", "r²SCAN+rVV10 relaxation of a slab in our DFT code, 3 runs (96 to 216 atoms): 153 to 3,317 s each on 16 vCPUs (AMD EPYC, Intel Xeon).", "r²SCAN+rVV10 single point of a slab in our DFT code, 3 runs (96 to 216 atoms): 37 to 461 s each on 16 vCPUs (AMD EPYC, Intel Xeon)."]}